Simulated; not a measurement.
{"formula": "Zr2Mn3Ga", "space_group": "P6_3/mmc", "property": "a calculation that gave no result", "of": {"calculation": "magnetocrystalline anisotropy", "settings": {"functional": "r2SCAN", "self-consistent": false}}, "method": {"name": "magnetocrystalline anisotropy, for the crystal as relaxed in r²SCAN", "program": "dft"}, "notes": ["The remaining notes are on the crystal's structure and ground state.", "A non-collinear magnetic order, of which none was calculated, may be lower.", "r²SCAN can give a metal moments that are too large, or that the real one lacks, and can choose the wrong order.", "r²SCAN's large moments on Mn made several metals' volumes over 5% too large in our tests."], "caution": "The crystal's structure or ground state is in some doubt; see the notes after the results.", "structure": {"cell": {"a": 5.298, "c": 8.395}, "sites": [["Zr", "4f", "1/3", "2/3", 0.053], ["Mn", "6h", 0.8303, 0.6606, 0.25], ["Ga", "2a", 0, 0, 0]], "relaxed_in": "r²SCAN", "starting_structure": "a guess, made by putting other elements into another crystal's structure, and relaxing or resizing it with learned potentials"}, "ground_state": {"method": "r²SCAN", "program": "dft", "energy_above_hull_meV_per_atom": 5, "magnetic_order": "antiferromagnetic"}, "notes_on_the_results": {"notes": ["The anisotropy is not settled, since the spins' response to spin–orbit coupling comes out unstable. An unstable response may be the method's fault, or the calculated collinear order may be no minimum.", "The remaining notes are on the crystal's structure and ground state.", "In its magnetic order, a distortion strains the crystal by up to 0.2% and shifts atoms by up to 0.05 Å, which is averaged out in the structure that is given."]}, "run_times": {"this_calculation": ["r²SCAN single point with force-theorem magnetic anisotropy, stopped by an error, 3 runs (24 atoms, 108 k-points, spin-polarised): 1.7 to 3.8 min each on 16 vCPUs, summing to 7.8 min."]}}